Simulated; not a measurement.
{"material": "amorphous Si₉₃Ti₇ oxynitride with 23% N", "family": "silicate, aluminate and oxynitride glasses", "design": {"Al": 0, "Mg": 0, "Sr": 0, "La": 0, "Y": 0, "Sc": 0, "Ta": 0, "Ti": 7, "nitrogen": 23}, "nominal_atomic_percent": {"Si": 33.29, "Ti": 2.51, "O": 49.44, "N": 14.77}, "method": "One small cell of this glass, which a learned potential quenched from the melt. r²SCAN in the DFT code relaxed the atoms without spin, in a cell whose volume the potential had set, and HSE06 was run on the result. A gap lies between a cell's highest filled and lowest empty levels at Γ, so tail and defect states count. The formation energy is from the elements' crystals and O₂ and N₂ molecules, with no correction. The quench is many orders of magnitude faster than any real melt's, and the glass has no hydrogen or pores, so a deposited film may be denser or lighter. This composition may crystallise, unmix or lose nitrogen when it is really melted.", "check_against_measurements": "None of these values has been checked against measurements.", "atoms_in_the_cell": {"N": 12, "O": 40, "Si": 27, "Ti": 2}, "shows_crystalline_order": false, "formation_energy_ev_per_atom": -2.371, "r2scan_gap_ev": 1.917, "hse06_gap_ev": 3.077, "relaxation": {"converged": true, "steps": 11, "energy_change_ev": -0.144, "largest_force_left_ev_per_angstrom": 0.016}, "structure_from_the_learned_potential": {"cubic_cell_side_angstrom": 10.334, "positions_angstrom": {"N": [[0.51, 4.552, 10.235], [7.008, 5.8, 2.856], [2.272, 8.036, 5.959], [4.972, 4.068, 3.444], [2.791, 2.307, 4.855], [3.347, 3.767, 0.657], [1.219, 4.222, 4.518], [10.034, 1.606, 9.787], [5.633, 9.064, 9.473], [10.101, 2.245, 4.444], [9.189, 6.391, 8.56], [4.542, 8.568, 6.913]], "O": [[0.704, 9.022, 2.346], [1.66, 0.929, 2.932], [3.415, 7.404, 9.957], [10.302, 9.335, 4.73], [8.754, 7.968, 2.962], [2.569, 0.359, 6.617], [0.92, 2.64, 6.782], [4.543, 6.735, 4.034], [7.483, 0.566, 10.062], [5.417, 0.131, 4.408], [4.501, 5.71, 6.785], [5.267, 7.076, 1.267], [2.14, 9.068, 8.475], [0.706, 6.867, 4.383], [2.308, 9.628, 0.62], [9.275, 9.293, 8.918], [9.442, 4.512, 6.333], [1.193, 3.096, 2.117], [6.064, 3.582, 1.296], [6.197, 0.277, 7.076], [3.529, 9.398, 2.88], [1.713, 5.603, 2.172], [3.209, 2.547, 7.795], [4.206, 1.928, 2.685], [7.11, 5.256, 7.189], [6.111, 8.435, 3.203], [7.736, 1.188, 5.181], [5.702, 6.477, 9.05], [4.961, 1.401, 9.861], [7.356, 8.268, 7.459], [9.942, 7.945, 6.698], [8.864, 0.35, 2.953], [9.564, 5.33, 3.038], [5.712, 0.008, 1.613], [0.856, 7.378, 10.123], [5.361, 3.958, 8.622], [5.36, 2.338, 5.493], [7.702, 2.946, 3.253], [8.761, 3.776, 8.724], [8.918, 6.437, 0.836]], "Si": [[5.134, 9.714, 2.997], [2.127, 8.376, 9.924], [5.955, 9.105, 7.725], [1.751, 4.282, 1.176], [0.778, 5.496, 3.551], [2.4, 1.968, 6.496], [9.696, 9.282, 3.222], [2.087, 9.897, 2.234], [8.983, 0.388, 9.579], [8.63, 5.025, 7.653], [8.905, 7.993, 7.915], [8.565, 6.437, 2.429], [8.608, 1.697, 3.898], [5.905, 0.174, 0.029], [2.909, 9.184, 7.054], [6.614, 4.098, 2.803], [10.075, 6.202, 10.046], [9.964, 3.216, 9.614], [6.199, 0.943, 5.583], [4.519, 3.336, 1.861], [5.673, 6.924, 2.848], [0.147, 3.49, 5.596], [5.647, 5.357, 7.884], [5.024, 7.521, 10.064], [1.363, 2.442, 3.647], [0.644, 8.047, 5.465], [4.327, 2.646, 4.239]], "Ti": [[4.113, 2.895, 9.304], [3.97, 7.112, 5.74]]}}, "structure_relaxed_by_dft": {"cubic_cell_side_angstrom": 10.334, "positions_angstrom": {"N": [[0.506, 4.529, 10.255], [7.01, 5.797, 2.844], [2.245, 8.065, 5.969], [4.951, 4.051, 3.437], [2.78, 2.299, 4.852], [3.36, 3.76, 0.635], [1.262, 4.294, 4.553], [10.039, 1.597, 9.777], [5.615, 9.061, 9.462], [10.106, 2.292, 4.446], [9.191, 6.396, 8.57], [4.525, 8.54, 6.908]], "O": [[0.673, 9.003, 2.303], [1.624, 0.884, 2.954], [3.418, 7.381, 9.92], [10.315, 9.37, 4.724], [8.746, 7.983, 2.973], [2.635, 0.398, 6.662], [0.927, 2.664, 6.787], [4.509, 6.72, 4.029], [7.488, 0.558, 10.091], [5.42, 0.121, 4.392], [4.521, 5.716, 6.789], [5.244, 7.063, 1.274], [2.125, 9.071, 8.477], [0.693, 6.921, 4.313], [2.333, 9.611, 0.625], [9.269, 9.308, 8.888], [9.452, 4.534, 6.349], [1.24, 3.09, 2.144], [6.066, 3.563, 1.308], [6.172, 0.249, 7.057], [3.511, 9.372, 2.89], [1.722, 5.597, 2.156], [3.201, 2.618, 7.815], [4.173, 1.925, 2.672], [7.12, 5.259, 7.186], [6.092, 8.416, 3.21], [7.743, 1.171, 5.202], [5.726, 6.482, 9.051], [4.977, 1.39, 9.845], [7.352, 8.266, 7.455], [9.908, 7.92, 6.657], [8.876, 0.37, 2.964], [9.576, 5.337, 3.041], [5.683, 10.312, 1.605], [0.867, 7.374, 10.119], [5.403, 3.961, 8.638], [5.366, 2.328, 5.475], [7.686, 2.947, 3.287], [8.76, 3.771, 8.721], [8.943, 6.458, 0.85]], "Si": [[5.113, 9.694, 2.999], [2.146, 8.37, 9.922], [5.936, 9.082, 7.714], [1.782, 4.266, 1.193], [0.791, 5.51, 3.545], [2.411, 1.999, 6.508], [9.698, 9.294, 3.224], [2.071, 9.87, 2.234], [8.969, 0.401, 9.557], [8.639, 5.025, 7.661], [8.902, 7.989, 7.896], [8.577, 6.446, 2.447], [8.62, 1.709, 3.927], [5.898, 0.16, 0.032], [2.9, 9.194, 7.06], [6.597, 4.091, 2.826], [10.079, 6.205, 10.058], [9.959, 3.212, 9.615], [6.192, 0.932, 5.565], [4.522, 3.331, 1.861], [5.658, 6.906, 2.857], [0.181, 3.546, 5.589], [5.658, 5.365, 7.887], [5.018, 7.51, 10.07], [1.368, 2.403, 3.655], [0.639, 8.06, 5.435], [4.312, 2.634, 4.235]], "Ti": [[4.148, 2.903, 9.299], [3.93, 7.099, 5.73]]}}, "run_times": ["a learned potential's quench at 7 K/ps in LAMMPS, 4 melts to a run, 4 runs (397 to 402 atoms): 5,057 to 5,286 s each on 4 vCPUs (AMD EPYC).", "a learned potential's quench of 6 small cells in LAMMPS (81 atoms): 276 s on 4 vCPUs (AMD EPYC).", "r²SCAN relaxation, 6 runs (81 atoms): 23 to 66 s each on 16 vCPUs (AMD EPYC).", "r²SCAN single point, 6 runs (81 atoms): 5 to 11 s each on 16 vCPUs (AMD EPYC, Intel Xeon).", "HSE06 single point, 6 runs (81 atoms): 18 to 40 s each on 16 vCPUs (AMD EPYC)."]}